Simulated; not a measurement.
{"material": "P6₃/m PrBr₃(10-10) on R-3m Th₃N₄(0001)", "family": "junctions of semiconductors and insulators", "design": {"substrate": "Th3N4", "film": "PrBr3", "fit": 1}, "method": "One abrupt interface between two stoichiometric slabs in vacuum, at 0 K, with the film strained to the substrate. Indices are on the axes of each space group's standard setting. Each crystal was relaxed beforehand in r²SCAN+rVV10 in VASP. The learned potential PET-MAD ranked its faces and endings, and with D3 chose the arrangement, and but for magnetic metals and some other magnets set the film's thinning and inner displacements and each slab's far face, which DFT holds as they are. r²SCAN+rVV10 in our DFT code (PAW, 480 eV, dipole correction) relaxed up to 6 Å on each side of the interface, and the same atoms of each slab alone, for up to three pairs of endings. The values are those of the pair with the highest work of separation less the cost of its two cuts, which is the potential's less what the bare slabs gain in DFT. Band edges are those of the unstrained bulk crystals in HSE06, plus any spin–orbit shift from r²SCAN in VASP, lined up by the atoms' potentials in each slab's middle, and followed to the interface along any field there.", "check_against_measurements": {"summary": "The valence offsets were compared with published measurements on 103 pairs, whatever face was measured, and the conduction offsets on 40, many of them derived from measured gaps. They were 0.91 and 0.93 eV off (root mean square). Half of the valence offsets were within 0.38 eV, but 19 missed by over 1 eV, and the worst by 3.9 eV. Sorted afterwards, those with a face that is said to be made neutral by a partly filled plane, or with a warning of a field, did no better than predicting no change, and those with a gap of over 6 eV were about 1.2 eV off. The work and the dipole are unchecked. About a fifth of the library was added after this comparison: most of its magnets, ordered alloys and semimetals, every crystal of over 24 atoms, and those with Pr, Nd or a noble gas.", "properties": {"valence offset": {"bar": "missed, with a mean error in a change of 0.92 eV, against a bar of 0.35 and 1.76 for predicting no change", "least_change_taken_as_resolved": "0.95 eV"}, "conduction offset": {"bar": "missed, with a mean error in a change of 0.70 eV, against a bar of 0.35 and 1.42 for predicting no change", "least_change_taken_as_resolved": "0.95 eV"}}}, "known_limit": "Our DFT code often warns that a k-mesh, which is shifted off Γ, lacks the crystal's symmetry. For 107 bulk crystals with that warning, the HSE06 gaps were within 0.1 eV of VASP's. Its effect on the slabs is untested.", "warnings": ["The 4f electrons of Pr are held in the core, as for a trivalent atom, by pslibrary's PAW files with an added f projector that was set by agreement with VASP.", "In real PrBr₃, 4f levels can lie inside this gap, which may then be narrower by over 1 eV, with a higher valence edge, and neither code has them.", "Nothing tests how far the two crystals would react in time, or whether this interface could be grown. Other faces, endings or oxygen contents can give very different values."], "substrate": {"formula": "Th3N4", "space_group": "R-3m", "lattice_lengths_A": [3.872, 3.872, 27.299], "face": "(0001)", "cells_in_the_ending": 1, "outer_planes_before_relaxing": "N, Th at 0.6 Å, N at 2.4 Å", "on_the_relaxed_bare_face": "each element's outermost atom lies at a depth of 0.0 Å for N and 0.5 Å for Th", "hse06_gap_eV": 2.23, "r2scan_rvv10_gap_without_spin_orbit_coupling_eV": 1.74, "spin_orbit_coupling_included": true, "bare_ionisation_energy_eV": 4.82, "bare_electron_affinity_eV": 2.59}, "film": {"formula": "PrBr3", "space_group": "P6_3/m", "lattice_lengths_A": [7.934, 7.934, 4.442], "face": "(10-10)", "cells_in_the_ending": 1, "outer_planes_before_relaxing": "Br, PrBr at 1.6 Å, Br at 2.0 Å", "on_the_relaxed_bare_face": "each element's outermost atom lies at a depth of 0.0 Å for Br and 1.8 Å for Pr", "note": "The lattice lengths are the unstrained crystal's, and the bare levels the strained film's.", "hse06_gap_eV": 4.31, "r2scan_rvv10_gap_without_spin_orbit_coupling_eV": 3.87, "spin_orbit_coupling_included": true, "bare_ionisation_energy_eV": 7.68, "bare_electron_affinity_eV": 3.37}, "fit": "3 cells of PrBr₃(10-10) on 8 of Th₃N₄(0001), with [1-210] along [1-210], in 103.9 Å² and 184 atoms; the film is strained by +0.7% and −2.4% in the plane and +0.6% along its normal", "values": {"valence_offset_eV": -3.01, "conduction_offset_eV": -0.93, "work_of_separation_J_per_m2": 0.24, "shortest_distance_across_A": 3.08, "interface_dipole_eV": -0.16, "alignment": "staggered (type II), with the lower conduction edge in PrBr₃ and the higher valence edge in Th₃N₄"}, "standard_errors": {}, "definitions": {"valence_offset_eV": "The film's valence edge less the substrate's.", "conduction_offset_eV": "The film's conduction edge less the substrate's.", "work_of_separation_J_per_m2": "The energy to part the interface into two relaxed slabs, with the film still strained.", "shortest_distance_across_A": "The shortest distance between an atom of the substrate and one of the film.", "interface_dipole_eV": "How far joining raises the film's levels against the substrate's, from where a common vacuum level puts them."}, "search": ["the learned potential PET-MAD, with D3's dispersion, relaxed 32 placings, and has a work of separation of 0.48 J/m² for this one", "Th₃N₄ ends, before relaxing and in one cell of its face, in N, Th at 0.6 Å, N at 2.4 Å", "PrBr₃ ends, before relaxing and in one cell of its face, in Br, PrBr at 1.6 Å, Br at 2.0 Å", "the potential has no spin, and was given La in place of Pr"], "other_endings": [], "bonding": "shortest distance across 3.08 Å (Br–N, the film's atom first); contacts within 1.17 times their covalent radii and 0.7 Å of both atoms' shortest: Br–Th 2.9 per nm² at 3.24–3.76 Å", "structure": {"cell_A": [[7.744, 0.0, 0.0], [0.0, 13.413, 0.0], [0.0, 0.0, 51.84]], "symbols": "N Th N Th N Th N N Th N Th N Th N N Th N Th N Th N N Th N Th N Th N N Th N Th N Th N N Th N Th N Th N N Th N Th N Th N N Th N Th N Th N N Th N Th N Th N N Th N Th N Th N N Th N Th N Th N N Th N Th N Th N N Th N Th N Th N N Th N Th N Th N N Th N Th N Th N N Th N Th N Th N Br Br Pr Br Br Pr Br Br Br Br Pr Br Br Pr Br Br Br Br Pr Br Br Pr Br Br Br Br Pr Br Br Pr Br Br Br Br Pr Br Br Pr Br Br Br Br Pr Br Br Pr Br Br Br Br Pr Br Br Pr Br Br Br Br Pr Br Br Pr Br Br Br Br Pr Br Br Pr Br Br", "substrate_atoms": 112, "positions_from_the_learned_potential_A": [[1.92, 1.1, 6.79], [7.73, 2.22, 7.36], [1.94, 3.35, 9.18], [1.92, 1.11, 10.39], [0.0, 2.24, 11.57], [1.94, 3.35, 13.42], [1.94, 1.12, 13.99], [1.94, 3.35, 15.87], [1.94, 1.12, 16.44], [7.74, 2.24, 18.29], [7.71, 13.37, 19.43], [1.95, 1.28, 20.83], [0.13, 2.22, 22.39], [0.05, 0.07, 23.06], [5.79, 1.1, 6.79], [3.86, 2.22, 7.36], [5.81, 3.35, 9.18], [5.79, 1.11, 10.39], [3.87, 2.24, 11.57], [5.81, 3.35, 13.42], [5.81, 1.12, 13.99], [5.81, 3.35, 15.87], [5.81, 1.12, 16.44], [3.87, 2.24, 18.29], [3.89, 13.37, 19.46], [5.81, 0.72, 20.67], [3.76, 2.18, 22.46], [3.83, 0.0, 23.03], [3.86, 4.46, 6.79], [1.92, 5.57, 7.36], [3.88, 6.7, 9.18], [3.86, 4.46, 10.39], [1.94, 5.59, 11.57], [3.87, 6.71, 13.42], [3.87, 4.47, 13.99], [3.87, 6.71, 15.87], [3.87, 4.47, 16.44], [1.94, 5.59, 18.29], [1.94, 3.41, 19.4], [3.66, 4.62, 20.6], [1.94, 5.53, 22.44], [1.95, 3.33, 23.14], [1.92, 7.81, 6.79], [7.73, 8.93, 7.36], [1.94, 10.06, 9.18], [1.92, 7.81, 10.39], [0.0, 8.94, 11.57], [1.94, 10.06, 13.42], [1.94, 7.82, 13.99], [1.94, 10.06, 15.87], [1.94, 7.82, 16.44], [7.74, 8.94, 18.29], [7.74, 6.69, 19.45], [1.87, 7.93, 20.87], [0.07, 8.81, 22.58], [0.01, 6.6, 23.14], [7.73, 4.46, 6.79], [5.79, 5.57, 7.36], [0.01, 6.7, 9.18], [7.73, 4.46, 10.39], [5.81, 5.59, 11.57], [7.74, 6.71, 13.42], [0.0, 4.47, 13.99], [7.74, 6.71, 15.87], [7.74, 4.47, 16.44], [5.81, 5.59, 18.29], [5.78, 3.35, 19.61], [0.24, 4.6, 20.64], [5.8, 5.65, 22.43], [5.79, 3.3, 21.94], [5.79, 7.81, 6.79], [3.86, 8.93, 7.36], [5.81, 10.06, 9.18], [5.79, 7.81, 10.39], [3.87, 8.94, 11.57], [5.81, 10.06, 13.42], [5.81, 7.82, 13.99], [5.81, 10.06, 15.87], [5.81, 7.82, 16.44], [3.87, 8.94, 18.29], [3.89, 6.69, 19.46], [5.83, 7.49, 20.71], [3.78, 8.88, 22.62], [3.86, 6.67, 23.07], [3.86, 11.16, 6.79], [1.92, 12.28, 7.36], [3.88, 13.41, 9.18], [3.86, 11.16, 10.39], [1.94, 12.3, 11.57], [3.87, 13.41, 13.42], [3.87, 11.18, 13.99], [3.87, 13.41, 15.87], [3.87, 11.18, 16.44], [1.94, 12.3, 18.29], [1.92, 10.08, 19.47], [3.7, 11.27, 20.62], [1.92, 12.26, 22.48], [1.9, 10.04, 23.21], [7.73, 11.16, 6.79], [5.79, 12.28, 7.36], [0.01, 13.41, 9.18], [7.73, 11.16, 10.39], [5.81, 12.3, 11.57], [7.74, 13.41, 13.42], [0.0, 11.18, 13.99], [7.74, 13.41, 15.87], [7.74, 11.18, 16.44], [5.81, 12.3, 18.29], [5.79, 10.05, 19.74], [0.16, 11.31, 20.63], [5.83, 12.41, 22.47], [5.81, 10.03, 22.22], [4.19, 1.38, 45.05], [1.1, 1.38, 43.54], [3.23, 3.62, 43.26], [6.25, 3.62, 42.88], [4.01, 1.38, 41.27], [7.06, 1.38, 40.91], [1.39, 3.61, 40.69], [5.8, 3.62, 39.18], [0.61, 1.37, 38.01], [5.0, 1.39, 36.54], [7.08, 3.61, 36.32], [2.4, 3.61, 35.92], [0.14, 1.38, 34.36], [3.21, 1.38, 33.96], [5.28, 3.61, 33.74], [1.93, 3.62, 32.27], [4.48, 1.37, 31.1], [1.14, 1.4, 29.6], [3.22, 3.62, 29.43], [6.28, 3.65, 28.96], [4.02, 1.4, 27.42], [7.05, 1.34, 27.17], [1.35, 3.61, 26.68], [5.94, 3.5, 25.1], [4.19, 5.85, 45.05], [1.1, 5.85, 43.54], [3.23, 8.09, 43.26], [6.25, 8.09, 42.88], [4.01, 5.85, 41.27], [7.06, 5.85, 40.91], [1.39, 8.08, 40.69], [5.8, 8.09, 39.18], [0.61, 5.84, 38.01], [5.0, 5.86, 36.54], [7.08, 8.08, 36.32], [2.4, 8.08, 35.92], [0.14, 5.85, 34.36], [3.21, 5.85, 33.96], [5.28, 8.08, 33.74], [1.93, 8.09, 32.27], [4.48, 5.84, 31.1], [1.14, 5.84, 29.52], [3.21, 8.06, 29.47], [6.29, 8.0, 29.03], [4.05, 5.86, 27.34], [7.06, 5.87, 27.02], [1.36, 8.1, 26.64], [5.86, 8.38, 25.25], [4.19, 10.32, 45.05], [1.1, 10.32, 43.54], [3.23, 12.56, 43.26], [6.25, 12.56, 42.88], [4.01, 10.32, 41.27], [7.06, 10.32, 40.91], [1.39, 12.56, 40.69], [5.8, 12.57, 39.18], [0.61, 10.31, 38.01], [5.0, 10.33, 36.54], [7.08, 12.56, 36.32], [2.4, 12.55, 35.92], [0.14, 10.32, 34.36], [3.21, 10.32, 33.96], [5.28, 12.55, 33.74], [1.93, 12.57, 32.27], [4.48, 10.31, 31.1], [1.13, 10.3, 29.68], [3.21, 12.56, 29.47], [6.29, 12.59, 29.13], [3.98, 10.28, 27.53], [7.06, 10.33, 27.29], [1.39, 12.54, 26.69], [5.77, 12.41, 25.57]], "relaxed_positions_A": [[1.92, 1.1, 6.79], [7.73, 2.22, 7.36], [1.94, 3.35, 9.18], [1.92, 1.11, 10.39], [0.0, 2.24, 11.57], [1.94, 3.35, 13.42], [1.94, 1.12, 13.99], [1.94, 3.35, 15.87], [1.94, 1.12, 16.44], [7.74, 2.24, 18.29], [7.73, 13.4, 19.46], [1.93, 1.17, 20.71], [0.05, 2.24, 22.4], [0.03, 0.04, 23.04], [5.79, 1.1, 6.79], [3.86, 2.22, 7.36], [5.81, 3.35, 9.18], [5.79, 1.11, 10.39], [3.87, 2.24, 11.57], [5.81, 3.35, 13.42], [5.81, 1.12, 13.99], [5.81, 3.35, 15.87], [5.81, 1.12, 16.44], [3.87, 2.24, 18.29], [3.88, 13.4, 19.47], [5.81, 1.01, 20.61], [3.81, 2.21, 22.41], [3.86, -0.01, 23.0], [3.86, 4.46, 6.79], [1.92, 5.57, 7.36], [3.88, 6.7, 9.18], [3.86, 4.46, 10.39], [1.94, 5.59, 11.57], [3.87, 6.71, 13.42], [3.87, 4.47, 13.99], [3.87, 6.71, 15.87], [3.87, 4.47, 16.44], [1.94, 5.59, 18.29], [1.94, 3.38, 19.43], [3.8, 4.52, 20.6], [1.94, 5.58, 22.46], [1.93, 3.36, 23.06], [1.92, 7.81, 6.79], [7.73, 8.93, 7.36], [1.94, 10.06, 9.18], [1.92, 7.81, 10.39], [0.0, 8.94, 11.57], [1.94, 10.06, 13.42], [1.94, 7.82, 13.99], [1.94, 10.06, 15.87], [1.94, 7.82, 16.44], [7.74, 8.94, 18.29], [7.74, 6.7, 19.45], [1.92, 7.85, 20.73], [0.01, 8.89, 22.53], [0.02, 6.66, 23.11], [7.73, 4.46, 6.79], [5.79, 5.57, 7.36], [0.01, 6.7, 9.18], [7.73, 4.46, 10.39], [5.81, 5.59, 11.57], [7.74, 6.71, 13.42], [0.0, 4.47, 13.99], [7.74, 6.71, 15.87], [7.74, 4.47, 16.44], [5.81, 5.59, 18.29], [5.8, 3.35, 19.54], [0.07, 4.52, 20.63], [5.82, 5.63, 22.43], [5.79, 3.34, 22.57], [5.79, 7.81, 6.79], [3.86, 8.93, 7.36], [5.81, 10.06, 9.18], [5.79, 7.81, 10.39], [3.87, 8.94, 11.57], [5.81, 10.06, 13.42], [5.81, 7.82, 13.99], [5.81, 10.06, 15.87], [5.81, 7.82, 16.44], [3.87, 8.94, 18.29], [3.87, 6.7, 19.47], [5.84, 7.76, 20.7], [3.84, 8.94, 22.52], [3.88, 6.7, 23.03], [3.86, 11.16, 6.79], [1.92, 12.28, 7.36], [3.88, 13.41, 9.18], [3.86, 11.16, 10.39], [1.94, 12.3, 11.57], [3.87, 13.41, 13.42], [3.87, 11.18, 13.99], [3.87, 13.41, 15.87], [3.87, 11.18, 16.44], [1.94, 12.3, 18.29], [1.93, 10.07, 19.47], [3.83, 11.16, 20.66], [1.93, 12.27, 22.49], [1.91, 10.05, 23.14], [7.73, 11.16, 6.79], [5.79, 12.28, 7.36], [0.01, 13.41, 9.18], [7.73, 11.16, 10.39], [5.81, 12.3, 11.57], [7.74, 13.41, 13.42], [0.0, 11.18, 13.99], [7.74, 13.41, 15.87], [7.74, 11.18, 16.44], [5.81, 12.3, 18.29], [5.81, 10.06, 19.54], [0.04, 11.2, 20.66], [5.82, 12.34, 22.49], [5.81, 10.07, 22.87], [4.17, 1.42, 45.25], [1.07, 1.42, 43.74], [3.21, 3.66, 43.46], [6.22, 3.66, 43.08], [3.98, 1.42, 41.47], [7.03, 1.42, 41.1], [1.36, 3.66, 40.89], [5.78, 3.67, 39.38], [0.59, 1.41, 38.21], [4.98, 1.43, 36.74], [7.06, 3.66, 36.52], [2.38, 3.65, 36.12], [0.12, 1.42, 34.56], [3.18, 1.42, 34.16], [5.26, 3.65, 33.94], [1.91, 3.67, 32.47], [4.46, 1.41, 31.3], [1.16, 1.41, 29.82], [3.23, 3.66, 29.58], [6.3, 3.66, 29.31], [4.05, 1.43, 27.65], [7.07, 1.42, 27.37], [1.45, 3.65, 26.99], [6.08, 3.65, 25.62], [4.17, 5.89, 45.25], [1.07, 5.89, 43.74], [3.21, 8.13, 43.46], [6.22, 8.13, 43.08], [3.98, 5.9, 41.47], [7.03, 5.9, 41.1], [1.36, 8.13, 40.89], [5.78, 8.14, 39.38], [0.59, 5.88, 38.21], [4.98, 5.9, 36.74], [7.06, 8.13, 36.52], [2.38, 8.12, 36.12], [0.12, 5.89, 34.56], [3.18, 5.89, 34.16], [5.26, 8.12, 33.94], [1.91, 8.14, 32.47], [4.46, 5.88, 31.3], [1.17, 5.9, 29.8], [3.23, 8.12, 29.58], [6.29, 8.11, 29.31], [4.06, 5.89, 27.62], [7.09, 5.91, 27.31], [1.45, 8.12, 26.96], [6.02, 8.19, 25.62], [4.17, 10.37, 45.25], [1.07, 10.37, 43.74], [3.21, 12.6, 43.46], [6.22, 12.6, 43.08], [3.98, 10.37, 41.47], [7.03, 10.37, 41.1], [1.36, 12.6, 40.89], [5.78, 12.61, 39.38], [0.59, 10.35, 38.21], [4.98, 10.37, 36.74], [7.06, 12.6, 36.52], [2.38, 12.6, 36.12], [0.12, 10.36, 34.56], [3.18, 10.36, 34.16], [5.26, 12.59, 33.94], [1.91, 12.61, 32.47], [4.46, 10.35, 31.3], [1.16, 10.36, 29.82], [3.23, 12.59, 29.58], [6.29, 12.6, 29.33], [4.03, 10.35, 27.68], [7.07, 10.35, 27.37], [1.43, 12.6, 26.94], [5.91, 12.55, 25.72]], "largest_force_eV_per_A": 0.054}, "run_times": ["structure search with the learned potential PET-MAD and D3 (184 atoms): 361 s on 16 vCPUs (AMD EPYC).", "r²SCAN+rVV10 potentials and edges of a bulk crystal in our DFT code, 2 runs (7 to 8 atoms): 6 to 11 s each on 16 vCPUs (AMD EPYC, Intel Xeon).", "HSE06 band edges of a bulk crystal in our DFT code (7 atoms): 7 s on 16 vCPUs (AMD EPYC).", "HSE06 band edges of a bulk crystal in our DFT code (8 atoms): 16 s on 16 vCPUs (AMD EPYC).", "r²SCAN+rVV10 relaxation of a slab in our DFT code, 3 runs (72 to 184 atoms): 81 to 1,608 s each on 16 vCPUs (Intel Xeon).", "r²SCAN+rVV10 single point of a slab in our DFT code, 3 runs (72 to 184 atoms): 40 to 1,552 s each on 16 vCPUs (Intel Xeon)."]}